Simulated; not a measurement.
{"formula": "BaPt2Sb2", "space_group": "P4/nmm", "property": "electric field gradients and quadrupole couplings", "method": {"name": "r²SCAN", "program": "dft", "known_error": "In our tests on 74 crystals, 83 quadrupole couplings of various elements lay typically 10% from the measured ones, and within 25% four times in five, though small ones can be far off."}, "notes": ["Spin–orbit coupling is left out, which can move the gradients at and beside Pt and Sb. In our tests it moved some heavy elements' by next to nothing, and Bi's in Bi₂Se₃ by over half."], "caution": "Some of these results are doubtful; see the notes after them.", "values": {"sites": null}, "structure": {"origin_choice": 2, "cell": {"a": 4.797, "c": 10.578}, "sites": [["Ba", "2c", 0.25, 0.25, 0.2446], ["Pt", "2a", 0.75, 0.25, 0], ["Pt", "2c", 0.25, 0.25, 0.6188], ["Sb", "2b", 0.75, 0.25, 0.5], ["Sb", "2c", 0.25, 0.25, 0.8772]], "relaxed_in": "r²SCAN", "starting_structure": "a guess, made by putting other elements into another crystal's structure, and relaxing or resizing it with learned potentials"}, "ground_state": {"method": "r²SCAN", "program": "dft", "energy_above_hull_meV_per_atom": 8, "magnetic_order": "none"}, "notes_on_the_results": {"notes": ["The gradients are for atoms at rest. Vzz is the tensor's principal value of largest size, in 10²¹ V/m², and η its asymmetry. A site's number counts its element's sites in the structure's order. None is given as a value, since a gradient at Pt didn't settle.", "The gradient at Pt1 didn't settle, since its Vzz of about +0.65 changes by 0.34 on a coarser mesh of k-points.", "At Pt2, Vzz = −1.68 along c (towards a neighbouring Sb) and η = 0.", "By Löwdin's projections, Pt2's d orbitals hold 9.07 electrons, and dxy + dx²−y² − (dxz + dyz)/2 − dz² is −0.08, with z along the axis of Vzz. These counts move charge from anions to cations, so they compare only between sites with like neighbours, and to about 0.03 electron. A positive imbalance makes Vzz more positive, but uneven p orbitals, which aren't counted, often outweigh it.", "Vzz at other sites: Ba +0.69, Sb1 −18.6, Sb2 +1.96.", "At another element's site that isn't called unsure, a coarser mesh of k-points may change the gradient by up to a quarter, or by 0.04 × 10²¹ V/m² where it is small.", "The remaining notes are on the crystal's structure and ground state.", "The crystal lies 8 meV per atom above another structure of this formula, one from our own calculations in space group C2/m."]}, "run_times": {"this_property": ["r²SCAN single point with electric field gradients, 2 runs (10 atoms, 800 eV cutoff): 46 s (1,620 k-points) and 50 s (768 k-points) on 16 vCPUs (AMD EPYC).", "r²SCAN single point (10 atoms, 384 k-points): 35 s on 4 vCPUs (AMD EPYC).", "Together these used 28 vCPU-minutes."]}}